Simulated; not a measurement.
{"reaction": "AlH(CH3)I + HI → AlHI2 + CH4", "what": "Protolysis in the gas: the I of HI takes the place of CH3 on Al, and that leaves with its H.", "about": "One reaction of two uncharged molecules in the gas. The first is a precursor for atomic layer or chemical vapour deposition, a fragment of one or the product of its earlier exchanges, and the other a co-reactant, etchant, by-product or radical that it may meet. Such reactions run where doses overlap, and are only analogues of those on a surface. The reaction was listed by rule, so the same pair may react faster in another way, and its molecules may never have been made. Each is taken as a monomer, though some, such as BH3 and many of Al's, dimerise. Formulas show which atoms are joined, and no multiple bonds.", "method": {"program": "PySCF 2.15.1, in Gaussian basis sets with density fitting. Elements beyond Kr have scalar-relativistic core potentials, and lighter ones no relativity.", "search": "The learned potential OrbMol-v2 searched each molecule's shapes, conformers and spins. It sought the path from random guesses with the bonds half made, and by drawing the free molecules together, and followed each saddle down on both sides. Isomers of one complex are taken to interconvert freely.", "structures": "The lowest few forms of each molecule and the lowest path's saddles were relaxed in ωB97X-D3(BJ), in def2-TZVP with def2-SVP on C and H. So were that path's intermediates, and the reactants' complex and the deepest one where the potential binds them by over 34 kJ/mol, in one whole spin. That functional also gave the harmonic vibrations (by finite differences), the dipoles, the Mayer bond orders and the Hirshfeld charges, whose free atoms are spherical, spin-restricted Hartree–Fock ones.", "energies": "Single points on those structures in def2-TZVPD, with no counterpoise correction. ωB97M-V is the main method, and each molecule has the spin that is lowest in it. Open shells are unrestricted, and so is a singlet saddle, pair's complex or molecule with a partly filled d shell, where ωB97X-D3(BJ) finds that lower. Those states were tested for stability only in that functional, from which the others start. The d⁰ molecules of Cr, Ru and Os were tested too, unless a doubt says otherwise, but are taken as open shells only where all four functionals prefer that by 8 kJ/mol or more, since exact exchange favours it. Other singlet molecules are restricted and untested. r²SCAN has no exact exchange, and usually puts barriers too low. Spin–orbit coupling is left out, but for the levels of free O, OH and halogen atoms, which are from separate first-order PBE0 runs in our DFT code.", "CCSD(T)": "On restricted Hartree–Fock orbitals with a frozen core, in def2-TZVPP, plus MP2's change on going to def2-QZVPP. It isn't extrapolated to a complete basis. Transition metals' outer s and p shells, and the d shells of Ga to Br and In to I, are correlated in these valence bases with no counterpoise correction, which overbinds their saddles and complexes (by up to 26 kJ/mol, or 39%, in a few tests in MP2).", "thermal_terms": "Ideal gases at 1 bar, of rigid rotors with unscaled harmonic vibrations, each in one conformer. The entropy of modes under about 100 cm⁻¹ is damped by Grimme's formula. All the methods share these terms.", "rates": "Transition-state theory from the free reactants over each saddle, with Eckart's tunnelling. That is in series with their meeting, as hard spheres 5 Å across, and with the products' parting, by detailed balance with such a meeting (or for a single product, with its falling apart at kT/h). They're forward rates, in the limit of high pressure, with any complex in a steady state. An error of 10 kJ/mol changes one eightfold at 300 °C. The shared entropies' error can be tenfold too, and isn't in the spread."}, "known_errors": ["Against measurements on small molecules, ωB97M-V missed three of our five marks. Its reaction enthalpies are off by 7 kJ/mol on average (8%) in 27 cases with no transition metal, which passed, and by 20 (24%) in 14 with one, which missed. Its 16 rates of abstraction are off threefold on average, which passed. Its 12 other rates are off twentyfold, and their changes between like cases by 106%, which missed. The worst are its only two of transition metals: Ti(NMe2)4 with NH3 is ten million times too slow, for no known reason, and Fe(CO)4 with H2, which changes spin, 20,000 times too fast. Its 20 activation energies are off by 7 kJ/mol (42%), which missed. In that order CCSD(T), which lacks that Ti case, is off by 6%, 16%, elevenfold, eightfold and 21%. Four more cases have no calculated rate. Nearly all the rates are of silanes and germanes, and none is of Mo, W, Ru, Rh or Ir, nor of an exchange between centres, a silylation, an addition to an oxo or a transfer of O.", "In 47 random cases with a rate, most of them small, a separate search from other random starts gave one over ten times higher in 1 (2%), by 300,000 times, and over ten times lower in 2.", "DFT refines only the potential's lowest saddle for a stage, unless that fails. "], "molecules": {"AlH(CH3)I": {"spin": "singlet", "reacting_bonds": ["Al–C 1.94 Å, order 1.11"], "charges_e": ["Al +0.49"], "dipole_D": 1.85, "symmetry_number": 1}, "HI": {"spin": "singlet", "reacting_bonds": ["H–I 1.61 Å, order 0.99"], "dipole_D": 0.51, "symmetry_number": 1}, "AlHI2": {"spin": "singlet", "reacting_bonds": ["Al–I 2.44 Å, order 1.25"], "charges_e": ["Al +0.41"], "dipole_D": 0.61, "symmetry_number": 2}, "CH4": {"spin": "singlet", "reacting_bonds": ["H–C 1.10 Å, order 1.00"], "dipole_D": 0.0, "symmetry_number": 12}}, "reaction_enthalpy_at_298_K_kJ_mol": {"ωB97M-V": -137.5, "PW6B95-D3(BJ)": -145.3, "PBE0-D3(BJ)": -143.1, "r²SCAN-D4": -143.5, "CCSD(T)": -143.1, "range": "7.8 kJ/mol, 5% of their mean size", "signs": "agree"}, "of_which_zero_point_kJ_mol": 13.1, "reaction_entropy_at_298_K_J_mol_K": -23.8, "ωB97M-V_reaction_free_energy_at_1_bar_kJ_mol": {"100 °C": -128.7, "200 °C": -126.2, "300 °C": -123.6, "400 °C": -120.8}, "paths": [{"whole_spin": "singlet", "tries": 192, "path": "The lowest found. A lower one may exist.", "stages": [{"saddle_between": "the reactants' complex and the products' complex, by descents in DFT", "imaginary_mode_cm-1": "756i", "enthalpy_over_the_free_reactants_at_298_K_kJ_mol": {"ωB97M-V": 20.3, "PW6B95-D3(BJ)": 8.3, "PBE0-D3(BJ)": -2.2, "r²SCAN-D4": -4.7, "CCSD(T)": 17.2, "range": "25.0 kJ/mol, 237% of their mean size", "signs": "differ"}, "of_which_zero_point_kJ_mol": 2.3, "entropy_at_298_K_J_mol_K": -149.4, "parting": ["Al–C 2.02 Å, order 0.88", "H–I 1.76 Å, order 0.64"], "forming": ["Al–I 2.77 Å, order 0.50", "H–C 1.69 Å, order 0.17"], "other_bonds_between_the_two": ["Al–H 1.92 Å, order 0.14"], "charge_on_the_first_reactants_atoms_e": -0.1, "structure_Å": "Al 0.00 0.00 0.00; C -0.60 1.93 -0.04; H -0.87 2.37 -1.01; H -0.09 2.68 0.58; H -1.56 1.71 0.48; H -0.67 -0.97 -1.03; I 0.59 -0.71 2.28; I 2.39 0.74 -1.19; H 0.93 1.55 -0.65"}]}], "rates": {"°C": [100, 200, 300, 400], "log10_rate_constant_cm3_per_molecule_and_s": {"ωB97M-V": [-16.9, -16.2, -15.7, -15.3], "PW6B95-D3(BJ)": [-15.2, -14.9, -14.6, -14.4], "PBE0-D3(BJ)": [-13.9, -13.8, -13.7, -13.6], "r²SCAN-D4": [-13.6, -13.5, -13.5, -13.4], "CCSD(T)": [-16.5, -15.8, -15.4, -15.0], "range": [3.3, 2.7, 2.2, 1.9]}, "ωB97M-V_log10_chance_per_collision": [-7.3, -6.7, -6.2, -5.8], "ωB97M-V_limited_at_300_°C_by": "a saddle", "ωB97M-V_tunnelling_factor_at_the_highest_saddle": [1.4, 1.3, 1.2, 1.1]}, "run_times": ["search over shapes, conformers and spins, with the learned potential OrbMol-v2, 4 runs (2 to 7 atoms): 7 to 17 s each on 4 vCPUs (AMD EPYC, Intel Xeon).", "ωB97X-D3(BJ) relaxations and vibrations, and single points in four functionals, in PySCF, 4 runs (2 to 7 atoms): 11 to 134 s each on 4 vCPUs (AMD EPYC).", "search for a reaction's path, with the learned potential OrbMol-v2, 2 runs (9 atoms): 157 to 161 s each on 16 vCPUs (AMD EPYC, Intel Xeon).", "ωB97X-D3(BJ) saddle search and vibrations, and single points in four functionals, in PySCF (9 atoms): 538 s on 8 vCPUs (AMD EPYC).", "CCSD(T) in a triple-zeta basis, and MP2 in that and a quadruple-zeta one, in PySCF, 3 runs (4 to 9 atoms): 106 to 416 s each on 8 vCPUs (AMD EPYC, Intel Xeon).", "CCSD(T) in a triple-zeta basis, and MP2 in that and a quadruple-zeta one, in PySCF, 2 runs (2 to 5 atoms): 5 to 7 s each on 4 vCPUs (AMD EPYC)."]}